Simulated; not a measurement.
{"formula": "Y3Rh2Ga", "space_group": "P4/mmm", "property": "Bader charges", "method": {"name": "r²SCAN, with Bader's analysis of the density", "program": "our DFT code", "known_error": "In our tests on over 100 crystals, our DFT code's and VASP's mean charges of an element differed by 0.01 e in the median, and by about 0.3 e at most, in perchlorates, where our DFT code's match a calculation with all the electrons."}, "notes": ["Sites are numbered by element in the order of the structure's list, and are given only where an element's atoms differ by 0.05 e or more.", "A Bader charge is not an oxidation state: in a salt it's usually smaller, and in an alloy it also counts how the atoms share the space.", "Our own script averages the atoms' charges, and gives any maximum of the density on a bond between two like atoms of a non-metal or metalloid to those atoms.", "Electrons between the atoms, as in an electride, count as an atom's unless the density has a maximum there."], "caution": "The crystal's structure or ground state is in some doubt; see the notes after the results.", "values": {"mean_charges_e": {"Y": 1.58, "Rh": -1.72, "Ga": -1.3}, "charges_of_unlike_sites_e": {"Y1": 1.62, "Y2": 1.56}, "mean_basin_volumes_Å3": {"Y": 15.3, "Rh": 26.4, "Ga": 26.6}}, "structure": {"cell": {"a": 3.48, "c": 10.36}, "sites": [["Y", "1a", 0, 0, 0], ["Y", "2g", 0, 0, 0.3219], ["Rh", "2h", 0.5, 0.5, 0.1639], ["Ga", "1d", 0.5, 0.5, 0.5]], "relaxed_in": "r²SCAN", "starting_structure": "a guess, made by putting other elements into a known structure and scaling its cell"}, "ground_state": {"method": "r²SCAN", "program": "our DFT code", "energy_above_hull_meV_per_atom": 40, "magnetic_order": "none"}, "notes_on_the_results": {"notes": ["The remaining notes are on the crystal's structure and ground state.", "The crystal's relaxation moved far from the starting structure."]}, "run_times": {"this_property": ["Our DFT code, r²SCAN single point with Bader charges (6 atoms, 726 k-points): 15 s on 4 vCPUs (AMD EPYC)."]}}